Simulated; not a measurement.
{"property": "how strain changes a point defect's energies", "host": "bixbyite Y2O3", "formula": "Y2O3", "defect": "Hf on a site of Y paired with an interstitial O", "symbol": "Hf_Y–O_i", "method": "Plane-wave PAW DFT, in a supercell of 160 sites with one k-point away from Γ, Gaussian smearing of 0.01 eV and no symmetry, at 0 K and without vibrations, dispersion or spin–orbit coupling. Each charge starts from its own lowest site, structure and spin, which a search of many sites, rebonded shapes and random moves had found in r²SCAN and HSE06, without strain and with an older build. HSE06 relaxed the atoms to 0.005 eV/Å without strain, and to 0.01 at each strain of the series. DD-r²SCAN and r²SCAN each moved the atoms again, without strain. Each method has its own lattice and elastic constants, and its cutoff's middle is 510 eV in HSE06, 570 eV in DD-r²SCAN and 570 eV in r²SCAN. DD-r²SCAN is a dielectric-dependent global hybrid on r²SCAN, whose 26.7% of exact exchange is the inverse of r²SCAN's optical permittivity. Each relaxed cell was searched for lower electronic states, with an open shell's net spin held. A strained one starts from the unstrained structure and magnetic order, so another form may come lower under strain. Dipoles come from the stress less the perfect supercell's, averaged over the defect's own symmetry. Charged formation energies have Kumagai and Oba's correction, with r²SCAN's static permittivity and its slope in the strain. Their dipoles take the band edge's own slope, in place of the program's estimated offset.", "known_error": "Against measurements, and as a share of their mean size, HSE06 missed the volumes of 12 dopants in Si, Ge, GaAs and diamond by 20% on average, the pressure shifts of 16 levels in Si, Ge, GaAs and InP by 19%, and the traceless dipoles of 6 defects in Si and diamond by 26%, with every clear sign right. Most of those levels' shifts are largely the band's own. No other host was checked, and so no oxide or nitride.", "definitions": "Strain and stress are positive in tension. The conventional cell's a lies along x and its b in the plane of x and y, and tensors are listed as xx, yy, zz, yz, xz and xy. The elastic dipole is minus the formation energy's slope in the strain, with the atoms' chemical potentials fixed. The relaxation volume is that energy's slope in the pressure, where 1 Å³ is 6.24 meV/GPa. It's the crystal's change of volume at a fixed number of sites. An atom's listed neighbours are only its nearest, and may leave out bonds that are over about a tenth longer. A charged defect's values depend on where its electrons go, and have the Fermi level tied to the valence band's top unless they name the conduction band. Where a strain splits either edge, dipoles and slopes take its mean, while the series takes the highest valence state and the lowest conduction one. Under biaxial strain the crystal is a film on the named plane with a free face, and under uniaxial stress a bar along the named direction with free sides, both by linear elasticity. Slopes are for the printed orientation under each equivalent plane or direction. The series takes at each sign the one that lowers the energy most, as if the defect could turn. Each charge is oriented and turned by itself, so the difference of two charges' printed slopes needn't be a level's. The values hold only for the printed form and its copies under the host's symmetry. Any form on an unlike site or along an unlike bond wasn't strained, though it can lie close in energy and have slopes of the other sign.", "notes": ["By the search it can also take the charge +2, at which it wasn't strained.", "All the methods share a supercell and k-point that needn't have the host's symmetry. Where an unpaired electron has nearly equal orbitals to choose from, that can pick one or turn the dipole.", "In HSE06 the charge -2 has a carrier that is only weakly bound, and spreads over many atoms. Its dipole's shape and axis may follow the supercell and its k-point, so those, its slopes and its series away from pure pressure are unreliable in every method."], "host_crystal": {"space_group": "Ia-3", "a_b_c_Å": {"HSE06": [10.587, 10.587, 10.587], "DD-r²SCAN": [10.566, 10.566, 10.566], "r²SCAN": [10.609, 10.609, 10.609]}, "volume_per_atom_Å3": {"HSE06": 14.83, "DD-r²SCAN": 14.75, "r²SCAN": 14.93}, "bulk_modulus_GPa": {"HSE06": 149, "DD-r²SCAN": 156, "r²SCAN": 149}, "elastic_constants_in_HSE06_GPa": {"C11": 226, "C12": 110, "C44": 76}, "band_gap_eV": {"HSE06": 5.69, "DD-r²SCAN": 6.87, "r²SCAN": 4.67}, "gap_under_pressure_meV_per_GPa": {"HSE06": 28.9, "DD-r²SCAN": 29.2, "r²SCAN": 27.2}, "dipole_to_add_per_unit_charge_for_the_conduction_band_in_HSE06_eV": [4.3, 4.3, 4.3, 0.0, 0.0, 0.0]}, "states": [{"charge": 1, "net_spin_μB": 0, "structure_in_HSE06": {"point_group_within_0.1_Å": "1", "in_words": "One Hf has 7 O at 2.10 to 2.19 Å, and lies 0.18 Å from a site of Y, which in the perfect crystal has 6 neighbours at a mean 2.28 Å. One O has 1 O at 1.45 Å, 1 Hf at 2.13 Å, 1 Y at 2.28 Å and 1 Y at 2.44 Å, and lies 0.84 Å from a site of O, which in the perfect crystal has 4 neighbours at a mean 2.28 Å. One O has 1 O at 1.45 Å, 1 Hf at 2.17 Å, 1 Y at 2.26 Å and 1 Y at 2.50 Å, and lies 0.81 Å from a site of O, which in the perfect crystal has 4 neighbours at a mean 2.28 Å.", "nearest_atoms_Å": ["O 0.22 -0.46 0.83", "Hf 0.62 0.99 -0.69", "O -0.84 -0.53 -0.15", "O 1.53 -0.62 -1.70", "O 1.97 2.10 -1.85", "O -0.74 1.64 -2.18", "O 1.93 1.66 0.86", "O -0.80 2.11 0.55", "Y -2.26 -2.28 -0.35", "Y 0.59 -2.27 2.15", "Y -1.72 0.49 1.96"]}, "Bader_charges_and_volumes_in_HSE06": "Hf +2.72 e and 10.0 Å³; O -0.76 e and 11.5 Å³; O -0.78 e and 12.2 Å³; the perfect host's O -1.49 e and 16.2 Å³; the perfect host's Y +2.23 e and 12.8 Å³", "elastic_dipole_eV": {"HSE06": [0.4, 1.8, -2.0, -3.5, 2.1, 3.7], "DD-r²SCAN": [0.0, 1.4, -2.6, -3.7, 2.0, 3.9], "r²SCAN": [0.0, 1.5, -2.5, -3.5, 1.9, 3.8]}, "relaxation_volume_Å3": {"HSE06": 0.1, "DD-r²SCAN": -0.4, "r²SCAN": -0.3}, "relaxation_volume_with_the_Fermi_level_at_the_conduction_band_Å3": {"HSE06": 4.7, "DD-r²SCAN": 4.3, "r²SCAN": 4.0}, "slopes_of_the_formation_energy": {"meV_per_%_of_biaxial_strain": {"(0 0 1)": {"HSE06": -42, "DD-r²SCAN": -40, "r²SCAN": -41}, "(0 1 0)": {"HSE06": 34, "DD-r²SCAN": 40, "r²SCAN": 40}, "(1 0 0)": {"HSE06": 6, "DD-r²SCAN": 12, "r²SCAN": 10}}, "meV_per_%_of_strain_under_uniaxial_stress": {"[1 1 0]": {"HSE06": -62, "DD-r²SCAN": -63, "r²SCAN": -62}, "[1 -1 0]": {"HSE06": 28, "DD-r²SCAN": 31, "r²SCAN": 30}, "[1 0 -1]": {"HSE06": 38, "DD-r²SCAN": 40, "r²SCAN": 39}, "[1 0 1]": {"HSE06": -11, "DD-r²SCAN": -8, "r²SCAN": -7}, "[0 1 -1]": {"HSE06": -39, "DD-r²SCAN": -39, "r²SCAN": -38}, "[0 1 1]": {"HSE06": 45, "DD-r²SCAN": 49, "r²SCAN": 46}}}}, {"charge": -1, "net_spin_μB": 0, "structure_in_HSE06": {"point_group_within_0.1_Å": "1", "in_words": "One Hf has 6 O at 2.06 to 2.28 Å and 1 O at 2.45 Å, and lies 0.29 Å from a site of Y, which in the perfect crystal has 6 neighbours at a mean 2.28 Å. One O lies between the sites, with 1 Hf at 2.06 Å and 3 Y at 2.25 to 2.28 Å.", "nearest_atoms_Å": ["O 0.67 -0.49 0.60", "Hf -0.67 0.49 -0.61", "O 0.70 -0.36 -1.97", "O 0.69 1.98 0.03", "O -1.78 -0.95 0.55", "O -1.97 1.80 0.63", "Y 2.05 0.89 1.72", "Y -0.34 -1.86 2.10", "Y 2.03 -1.83 -0.64", "O -1.99 -0.56 -2.14", "O -1.54 2.20 -2.13"]}, "Bader_charges_and_volumes_in_HSE06": "Hf +2.74 e and 10.3 Å³; O -1.40 e and 12.2 Å³", "elastic_dipole_eV": {"HSE06": [0.4, 0.1, 0.4, -2.1, 0.3, 2.0], "DD-r²SCAN": [0.0, -0.4, -0.2, -2.0, 0.3, 2.1], "r²SCAN": [0.0, -0.4, 0.0, -2.1, 0.3, 2.0]}, "relaxation_volume_Å3": {"HSE06": 0.3, "DD-r²SCAN": -0.2, "r²SCAN": -0.1}, "relaxation_volume_with_the_Fermi_level_at_the_conduction_band_Å3": {"HSE06": -4.3, "DD-r²SCAN": -4.9, "r²SCAN": -4.5}, "slopes_of_the_formation_energy": {"meV_per_%_of_biaxial_strain": {"(0 0 1)": {"HSE06": -1, "DD-r²SCAN": 3, "r²SCAN": 3}, "(0 1 0)": {"HSE06": -8, "DD-r²SCAN": -3, "r²SCAN": -3}, "(1 0 0)": {"HSE06": 0, "DD-r²SCAN": 6, "r²SCAN": 4}}, "meV_per_%_of_strain_under_uniaxial_stress": {"[1 1 0]": {"HSE06": -24, "DD-r²SCAN": -24, "r²SCAN": -23}, "[1 -1 0]": {"HSE06": 23, "DD-r²SCAN": 27, "r²SCAN": 25}, "[1 0 -1]": {"HSE06": 1, "DD-r²SCAN": 2, "r²SCAN": 2}, "[1 0 1]": {"HSE06": -7, "DD-r²SCAN": -4, "r²SCAN": -5}, "[0 1 -1]": {"HSE06": -25, "DD-r²SCAN": -22, "r²SCAN": -23}, "[0 1 1]": {"HSE06": 25, "DD-r²SCAN": 27, "r²SCAN": 26}}}}, {"charge": -2, "net_spin_μB": 1, "structure_in_HSE06": {"point_group_within_0.04_Å": "1", "in_words": "One Hf has 7 O at 2.06 to 2.40 Å, and lies 0.28 Å from a site of Y, which in the perfect crystal has 6 neighbours at a mean 2.28 Å. One O lies between the sites, with 1 Hf at 2.06 Å and 3 Y at 2.25 to 2.27 Å.", "nearest_atoms_Å": ["Hf 0.49 -0.61 0.67", "O -0.49 0.61 -0.67", "O 1.97 0.04 -0.72", "O -0.37 -1.97 -0.71", "O -0.94 0.54 1.79", "O 1.79 0.65 1.89", "Y 0.89 1.72 -2.05", "Y -1.84 2.09 0.36", "Y -1.83 -0.63 -2.03", "O -0.59 -2.15 1.99", "O 2.16 -2.10 1.54"]}, "Bader_charges_and_volumes_in_HSE06": "Hf +2.74 e and 10.3 Å³; O -1.41 e and 12.2 Å³", "elastic_dipole_eV": {"HSE06": [3.9, 3.8, 3.7, -1.1, -1.4, -1.4], "DD-r²SCAN": [3.6, 3.4, 3.4, -1.1, -1.5, -1.4], "r²SCAN": [3.5, 3.3, 3.3, -1.1, -1.5, -1.3]}, "relaxation_volume_Å3": {"HSE06": 4.1, "DD-r²SCAN": 3.6, "r²SCAN": 3.6}, "relaxation_volume_with_the_Fermi_level_at_the_conduction_band_Å3": {"HSE06": -5.2, "DD-r²SCAN": -5.8, "r²SCAN": -5.1}, "slopes_of_the_formation_energy": {"meV_per_%_of_biaxial_strain": {"(0 0 1), (0 1 0)": {"HSE06": -40, "DD-r²SCAN": -36, "r²SCAN": -34}, "(1 0 0)": {"HSE06": -37, "DD-r²SCAN": -32, "r²SCAN": -31}}, "meV_per_%_of_strain_under_uniaxial_stress": {"[1 1 0], [1 0 1]": {"HSE06": 1, "DD-r²SCAN": 3, "r²SCAN": 3}, "[1 -1 0], [1 0 -1]": {"HSE06": -33, "DD-r²SCAN": -32, "r²SCAN": -31}, "[0 1 -1]": {"HSE06": -28, "DD-r²SCAN": -26, "r²SCAN": -26}, "[0 1 1]": {"HSE06": -1, "DD-r²SCAN": 0, "r²SCAN": 1}}}}], "levels": [{"transition": "(+1/-1)", "above_the_valence_band_eV": {"HSE06": 1.85, "DD-r²SCAN": 2.47, "r²SCAN": 1.01}, "growth_of_its_distance_from_the_valence_band_meV_per_GPa": {"HSE06": 1, "DD-r²SCAN": 1, "r²SCAN": 1}, "growth_of_its_distance_from_the_conduction_band_meV_per_GPa": {"HSE06": 28, "DD-r²SCAN": 29, "r²SCAN": 27}}, {"transition": "(-1/-2)", "notes": ["In r²SCAN it lies outside the gap."], "above_the_valence_band_eV": {"HSE06": 5.59, "DD-r²SCAN": 6.35, "r²SCAN": 4.78}, "growth_of_its_distance_from_the_valence_band_meV_per_GPa": {"HSE06": 24, "DD-r²SCAN": 24, "r²SCAN": 23}, "growth_of_its_distance_from_the_conduction_band_meV_per_GPa": {"HSE06": 5, "DD-r²SCAN": 6, "r²SCAN": 4}}], "agreement_of_the_methods": "Each of the defect's volumes and slopes has 3 methods. Of the 24 that aren't close to zero, they agree on every sign, and their range is a median 10% of the largest size. They agree on the order of the charges' volumes.", "series_in_HSE06": {"hydrostatic_pressure": {"volume_change_%": [-1.5, 0.0, 1.5], "pressure_GPa": [2.31, 0.0, -2.16], "band_gap_eV": [5.75, 5.685, 5.621], "charge_+1": {"change_in_formation_energy_meV": [2, 0, -1], "the_same_at_the_conduction_band_meV": [67, 0, -65], "mean_distance_from_Hf_to_its_7_nearest_O_Å": [2.13, 2.137, 2.145], "mean_distance_from_O_to_its_1_nearest_O_Å": [1.446, 1.447, 1.449]}, "charge_-1": {"change_in_formation_energy_meV": [4, 0, -6], "mean_distance_from_Hf_to_its_6_nearest_O_Å": [2.153, 2.158, 2.161], "mean_distance_from_O_to_its_1_nearest_Hf_Å": [2.058, 2.057, 2.051]}, "charge_-2": {"change_in_formation_energy_meV": [57, 0, -57], "mean_distance_from_Hf_to_its_6_nearest_O_Å": [2.153, 2.159, 2.163], "mean_distance_from_O_to_its_1_nearest_Hf_Å": [2.063, 2.064, 2.061]}, "(+1/-1)_above_the_valence_band_eV": [1.849, 1.847, 1.845], "(-1/-2)_above_the_valence_band_eV": [5.64, 5.588, 5.537]}, "biaxial_strain_on_(0 0 1)_unless_another_is_named": {"strain_%": [-2.0, -1.0, 0.0, 1.0, 2.0], "stress_GPa": [-4.82, -2.34, 0.0, 2.22, 4.31], "volume_change_per_unit_strain": 1.02, "band_gap_eV": [5.732, 5.714, 5.685, 5.617, 5.537], "rise_of_the_valence_top_beyond_its_mean_slope_meV": [33, 13, 0, 23, 56], "charge_+1": {"plane": ["(0 1 0)", "(0 1 0)", null, "(0 0 1)", "(0 0 1)"], "change_in_formation_energy_meV": [-35, -20, 0, -18, -20], "the_same_at_the_conduction_band_meV": [12, 8, 0, -86, -168], "mean_distance_from_Hf_to_its_7_nearest_O_Å": [2.127, 2.132, 2.137, 2.143, 2.148], "mean_distance_from_O_to_its_1_nearest_O_Å": [1.449, 1.448, 1.447, 1.449, 1.452]}, "charge_-1": {"plane": ["(1 0 0)", "(1 0 0)", null, "(0 1 0)", "(0 1 0)"], "change_in_formation_energy_meV": [-2, -6, 0, -24, -47], "mean_distance_from_Hf_to_its_6_nearest_O_Å": [2.151, 2.155, 2.158, 2.158, 2.158], "mean_distance_from_O_to_its_1_nearest_Hf_Å": [2.062, 2.06, 2.057, 2.053, 2.046]}, "charge_-2": {"plane": ["(1 0 0)", "(1 0 0)", null, "(0 0 1)", "(0 0 1)"], "change_in_formation_energy_meV": [47, 20, 0, -75, -151], "mean_distance_from_Hf_to_its_6_nearest_O_Å": [2.152, 2.156, 2.159, 2.163, 2.166], "mean_distance_from_O_to_its_1_nearest_Hf_Å": [2.059, 2.062, 2.064, 2.061, 2.058]}, "(+1/-1)_above_the_valence_band_eV": [1.864, 1.855, 1.847, 1.844, 1.834], "(-1/-2)_above_the_valence_band_eV": [5.637, 5.613, 5.588, 5.537, 5.485]}, "uniaxial_stress_along_[1 1 0]_unless_another_is_named": {"strain_%": [-1.0, 0.0, 1.0], "stress_GPa": [-1.86, 0.0, 1.8], "volume_change_per_unit_strain": 0.41, "band_gap_eV": [5.696, 5.685, 5.658], "rise_of_the_valence_top_beyond_its_mean_slope_meV": [5, 0, 8], "charge_+1": {"direction": ["[0 1 1]", null, "[1 1 0]"], "change_in_formation_energy_meV": [-39, 0, -52], "the_same_at_the_conduction_band_meV": [-28, 0, -79], "mean_distance_from_Hf_to_its_7_nearest_O_Å": [2.136, 2.137, 2.14], "mean_distance_from_O_to_its_1_nearest_O_Å": [1.447, 1.447, 1.449]}, "charge_-1": {"direction": ["[0 1 1]", null, "[0 1 -1]"], "change_in_formation_energy_meV": [-31, 0, -34], "mean_distance_from_Hf_to_its_6_nearest_O_Å": [2.152, 2.158, 2.154], "mean_distance_from_O_to_its_1_nearest_Hf_Å": [2.055, 2.057, 2.05]}, "charge_-2": {"direction": ["[1 1 0]", null, "[1 -1 0]"], "change_in_formation_energy_meV": [-12, 0, -51], "mean_distance_from_Hf_to_its_6_nearest_O_Å": [2.153, 2.159, 2.155], "mean_distance_from_O_to_its_1_nearest_Hf_Å": [2.061, 2.064, 2.059]}, "(+1/-1)_above_the_valence_band_eV": [1.851, 1.847, 1.856], "(-1/-2)_above_the_valence_band_eV": [5.606, 5.588, 5.572]}}, "run_times": ["HSE06 relaxation and search for lower states of the perfect supercell, in the DFT code (160 atoms): 39 s on one H200.", "HSE06 relaxation and search for lower states, in the DFT code, 3 runs (161 atoms): 44 to 57 s each on one H100.", "HSE06 relaxations and searches for lower states under strain of the perfect supercell, in the DFT code, 6 runs (160 atoms): 62 to 134 s each on one H200.", "HSE06 relaxations and searches for lower states under strain of the perfect supercell, in the DFT code, 2 runs (160 atoms): 76 to 123 s each on one H100.", "HSE06 relaxations and searches for lower states under strain, in the DFT code, 3 runs (161 atoms): 262 to 295 s each on one H100.", "DD-r²SCAN relaxation and search for lower states of the perfect supercell, in the DFT code (160 atoms): 51 s on one H200.", "DD-r²SCAN relaxation and search for lower states, in the DFT code, 3 runs (161 atoms): 62 to 63 s each on one H100.", "r²SCAN relaxation and search for lower states of the perfect supercell, in the DFT code (160 atoms): 117 s on 16 vCPUs (AMD EPYC).", "r²SCAN relaxation and search for lower states, in the DFT code, 3 runs (161 atoms): 266 to 682 s each on 16 vCPUs (AMD EPYC 9755, Intel Xeon Platinum 8375C)."]}